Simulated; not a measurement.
{"material": "Pm-3m TlBr(100) on P-43m Cu₃TaS₄(100)", "family": "junctions of semiconductors and insulators", "design": {"substrate": "Cu3TaS4", "film": "TlBr", "fit": 1}, "method": "One abrupt interface between two stoichiometric slabs in vacuum, at 0 K, with the film strained to the substrate. Indices are on the axes of each space group's standard setting. Each crystal was relaxed beforehand in r²SCAN+rVV10 in VASP. The learned potential PET-MAD ranked its faces and endings, and with D3 chose the arrangement, and but for magnetic metals and some other magnets set the film's thinning and inner displacements and each slab's far face, which DFT holds as they are. r²SCAN+rVV10 in our DFT code (PAW, 480 eV, dipole correction) relaxed up to 6 Å on each side of the interface, and the same atoms of each slab alone, for up to three pairs of endings. The values are those of the pair with the highest work of separation less the cost of its two cuts, which is the potential's less what the bare slabs gain in DFT. That pair's bare substrate is then looked up in a table, made once beforehand, of the slabs that this library's calculations relaxed for the same cut of that face. The lowest in the same cell and on the same k-mesh is taken, unless one on another mesh, or in a smaller cell that tiles this one, is clearly lower. Any with more paired anions is passed over. The table's slab is run as it stands, in this cell and on this k-mesh, and here it's 0.26 J/m² lower than the search's own. So the work of separation, the substrate's bare levels and the dipole are that slab's. The bare film is the search's own, and may not be its lowest. The film is then joined to that slab again, as it is wherever under 0.5 J/m² of work is left. On that build the new cell ends 0.10 J/m² above the first, so the first is reported, with none of its values from that build. The field that carries the joined cell's band edges to the interface is still fitted with the search's own slab. Band edges are those of the unstrained bulk crystals in HSE06, plus any spin–orbit shift, lined up by the atoms' potentials in each slab's middle, and followed to the interface along any field there. The spin–orbit shifts of TlBr are HSE06's own, on that build. They're how far the whole zone's edges move, against the mean potential, when the coupling is turned on. The spin–orbit shifts of Cu₃TaS₄ are from r²SCAN in VASP.", "check_against_measurements": {"summary": "The valence offsets were compared with published measurements on 103 pairs, whatever face was measured, and the conduction offsets on 40, many of them derived from measured gaps. They were 0.91 and 0.93 eV off (root mean square). Half of the valence offsets were within 0.38 eV, but 19 missed by over 1 eV, and the worst by 3.9 eV. Sorted afterwards, those with a face that is said to be made neutral by a partly filled plane, or with a warning of a field, did no better than predicting no change, and those with a gap of over 6 eV were about 1.2 eV off. The work and the dipole are unchecked. About a fifth of the library was added after this comparison: most of its magnets, ordered alloys and semimetals, every crystal of over 24 atoms, and those with Pr, Nd or a noble gas.", "properties": {"valence offset": {"bar": "missed, with a mean error in a change of 0.92 eV, against a bar of 0.35 and 1.76 for predicting no change", "least_change_taken_as_resolved": "0.95 eV"}, "conduction offset": {"bar": "missed, with a mean error in a change of 0.70 eV, against a bar of 0.35 and 1.42 for predicting no change", "least_change_taken_as_resolved": "0.95 eV"}}}, "warnings": ["Nothing tests how far the two crystals would react in time, or whether this interface could be grown. Other faces, endings or oxygen contents can give very different values."], "caution": "Some of these results are doubtful; see the notes after them.", "substrate": {"formula": "Cu3TaS4", "space_group": "P-43m", "lattice_lengths_A": [5.448, 5.448, 5.448], "face": "(100)", "cells_in_the_ending": 2, "outer_planes_before_relaxing": "Cu, S₄ at 1.4 Å, Cu₄Ta₂ at 2.7 Å", "on_the_relaxed_bare_face": "each element's outermost atom lies at a depth of 0.0 Å for S, 1.3 Å for Ta and 1.3 Å for Cu", "hse06_gap_eV": 2.85, "r2scan_rvv10_gap_without_spin_orbit_coupling_eV": 2.06, "spin_orbit_coupling_included": true, "bare_ionisation_energy_eV": 6.71, "bare_electron_affinity_eV": 3.87}, "film": {"formula": "TlBr", "space_group": "Pm-3m", "lattice_lengths_A": [3.952, 3.952, 3.952], "face": "(100)", "cells_in_the_ending": 2, "outer_planes_before_relaxing": "Tl, Br₂ at 2.0 Å", "on_the_relaxed_bare_face": "each element's outermost atom lies at a depth of 0.0 Å for Tl and 1.6 Å for Br", "note": "The lattice lengths are the unstrained crystal's, and the bare levels the strained film's.", "hse06_gap_eV": 1.81, "r2scan_rvv10_gap_without_spin_orbit_coupling_eV": 2.19, "spin_orbit_coupling_included": true, "bare_ionisation_energy_eV": 4.92, "bare_electron_affinity_eV": 3.12}, "fit": "4 cells of TlBr(100) on 2 of Cu₃TaS₄(100), with [010] along [011], in 59.4 Å² and 104 atoms; the film is strained by −2.5% and −2.5% in the plane and +2.0% along its normal", "values": {"valence_offset_eV": 0.07, "conduction_offset_eV": -0.97, "work_of_separation_J_per_m2": 0.35, "shortest_distance_across_A": 2.36, "interface_dipole_eV": -1.72, "alignment": "between types I and II, as the two valence edges are nearly level"}, "standard_errors": {}, "definitions": {"valence_offset_eV": "The film's valence edge less the substrate's.", "conduction_offset_eV": "The film's conduction edge less the substrate's.", "work_of_separation_J_per_m2": "The energy to part the interface into two relaxed slabs, with the film still strained.", "shortest_distance_across_A": "The shortest distance between an atom of the substrate and one of the film.", "interface_dipole_eV": "How far joining raises the film's levels against the substrate's, from where a common vacuum level puts them."}, "search": ["the learned potential PET-MAD, with D3's dispersion, relaxed 32 placings, and has a work of separation of 0.60 J/m² for this one, against its own bare slabs", "Cu₃TaS₄(100) is made neutral by a partly filled outer plane, and ends, before relaxing and in 2 cells of its face, in Cu, S₄ at 1.4 Å, Cu₄Ta₂ at 2.7 Å", "TlBr(100) is made neutral by a partly filled outer plane, and ends, before relaxing and in 2 cells of its face, in Tl, Br₂ at 2.0 Å"], "other_endings": [], "bonding": "shortest distance across 2.36 Å (Br–Cu, the film's atom first); contacts within 1.17 times their covalent radii and 0.7 Å of both atoms' shortest: Br–Cu 1.7 per nm² at 2.36 Å, Tl–Cu 1.7 per nm² at 2.88 Å", "structure": {"cell_A": [[5.448, 5.448, 0.0], [-5.448, 5.448, 0.0], [0.0, 0.0, 56.0]], "symbols": "Cu S S S S Cu Cu Ta Cu Cu Ta S S S S Cu Cu S S S S Cu Cu Ta Cu Cu Ta S S S S Cu Cu S S S S Cu Cu Ta Cu Cu Ta S S S S Cu Cu S S S S Cu Cu Ta Cu Cu Ta S S S S Cu Tl Br Br Tl Tl Br Br Tl Tl Br Br Tl Tl Br Br Tl Tl Br Br Tl Tl Br Br Tl Tl Br Br Tl Tl Br Br Tl Tl Br Br Tl Tl Br Br Tl", "substrate_atoms": 64, "positions_from_the_learned_potential_A": [[2.72, 2.73, 6.98], [-1.38, 9.51, 8.14], [1.38, 1.38, 8.15], [-1.34, 4.11, 8.14], [1.34, 6.79, 8.14], [0.0, 8.09, 9.48], [2.64, 5.45, 9.48], [-2.72, 8.17, 9.52], [0.0, 2.8, 9.48], [-2.65, 5.45, 9.47], [-2.72, 2.72, 9.32], [1.39, 4.05, 10.83], [-1.4, 6.84, 10.84], [1.41, 9.48, 10.72], [4.03, 6.86, 10.72], [2.72, 2.72, 12.21], [2.72, 8.17, 12.13], [4.06, 4.06, 13.55], [-4.06, 6.84, 13.55], [-1.39, 4.06, 13.55], [1.39, 6.84, 13.55], [-0.0, 8.17, 14.89], [2.72, 5.45, 14.89], [-2.72, 8.17, 14.89], [0.0, 2.72, 14.89], [-2.72, 5.45, 14.89], [-2.72, 2.72, 14.89], [1.39, 4.06, 16.22], [-1.39, 6.84, 16.22], [1.39, 9.51, 16.22], [4.06, 6.84, 16.22], [-2.72, 8.17, 17.61], [-2.72, 2.72, 17.61], [4.06, 4.06, 19.0], [-4.06, 6.84, 19.0], [-1.39, 4.06, 19.0], [1.39, 6.84, 19.0], [-0.0, 8.17, 20.33], [2.72, 5.45, 20.33], [-2.72, 8.17, 20.33], [0.0, 2.72, 20.33], [-2.72, 5.45, 20.33], [-2.72, 2.72, 20.33], [1.39, 4.06, 21.67], [-1.39, 6.84, 21.67], [1.39, 9.51, 21.67], [4.06, 6.84, 21.67], [2.72, 2.74, 23.07], [2.73, 8.16, 23.04], [4.02, 4.08, 24.48], [1.4, 1.42, 24.46], [-1.38, 4.02, 24.4], [1.43, 6.82, 24.42], [-0.01, 8.12, 25.65], [2.69, 5.46, 25.82], [-2.72, 8.17, 25.83], [-0.02, 2.72, 25.77], [-2.67, 5.45, 25.66], [-2.74, 2.74, 25.76], [1.34, 4.04, 27.08], [-1.32, 6.77, 27.01], [1.31, 9.57, 26.96], [-1.46, 1.47, 27.21], [-2.85, 2.88, 28.41], [-1.0, 3.57, 49.02], [4.45, 6.3, 47.42], [1.73, 3.58, 47.41], [-1.0, 3.57, 45.12], [-3.72, 6.3, 45.57], [4.45, 6.3, 43.3], [1.73, 3.58, 43.3], [-0.99, 3.58, 41.29], [-3.72, 6.3, 41.29], [4.45, 6.3, 39.27], [1.73, 3.58, 39.27], [-0.99, 3.58, 37.26], [-3.72, 6.3, 37.26], [4.45, 6.3, 35.24], [1.73, 3.58, 35.24], [-1.08, 3.54, 32.95], [-3.73, 6.32, 33.32], [4.45, 6.19, 31.2], [1.69, 3.58, 31.4], [-3.88, 6.62, 29.29], [-1.0, 9.02, 49.02], [-1.0, 6.3, 47.42], [1.73, 9.03, 47.41], [-1.0, 9.02, 45.12], [1.73, 6.3, 45.57], [-0.99, 6.3, 43.3], [1.73, 9.02, 43.3], [-0.99, 9.02, 41.29], [1.73, 6.3, 41.29], [-0.99, 6.3, 39.27], [1.73, 9.02, 39.27], [-0.99, 9.02, 37.26], [1.73, 6.3, 37.26], [-0.99, 6.3, 35.24], [1.73, 9.02, 35.24], [-0.93, 9.04, 33.04], [1.73, 6.29, 33.32], [-1.06, 6.39, 31.25], [-3.41, 3.57, 30.59], [1.41, 5.95, 29.48]], "relaxed_positions_A": [[2.72, 2.73, 6.98], [-1.38, 9.51, 8.14], [1.38, 1.38, 8.15], [-1.34, 4.11, 8.14], [1.34, 6.79, 8.14], [0.0, 8.09, 9.48], [2.64, 5.45, 9.48], [-2.72, 8.17, 9.52], [0.0, 2.8, 9.48], [-2.65, 5.45, 9.47], [-2.72, 2.72, 9.32], [1.39, 4.05, 10.83], [-1.4, 6.84, 10.84], [1.41, 9.48, 10.72], [4.03, 6.86, 10.72], [2.72, 2.72, 12.21], [2.72, 8.17, 12.13], [4.06, 4.06, 13.55], [-4.06, 6.84, 13.55], [-1.39, 4.06, 13.55], [1.39, 6.84, 13.55], [0.0, 8.17, 14.89], [2.72, 5.45, 14.89], [-2.72, 8.17, 14.89], [0.0, 2.72, 14.89], [-2.72, 5.45, 14.89], [-2.72, 2.72, 14.89], [1.39, 4.06, 16.22], [-1.39, 6.84, 16.22], [1.39, 9.51, 16.22], [4.06, 6.84, 16.22], [-2.72, 8.17, 17.61], [-2.72, 2.72, 17.61], [4.06, 4.06, 19.0], [-4.06, 6.84, 19.0], [-1.39, 4.06, 19.0], [1.39, 6.84, 19.0], [0.0, 8.17, 20.33], [2.72, 5.45, 20.33], [-2.72, 8.17, 20.33], [0.0, 2.72, 20.33], [-2.72, 5.45, 20.33], [-2.72, 2.72, 20.33], [1.39, 4.06, 21.67], [-1.39, 6.84, 21.67], [1.39, 9.51, 21.67], [4.06, 6.84, 21.67], [2.72, 2.74, 23.08], [2.73, 8.15, 23.04], [4.02, 4.07, 24.48], [1.4, 1.41, 24.45], [-1.38, 4.03, 24.4], [1.41, 6.82, 24.42], [-0.01, 8.13, 25.69], [2.68, 5.46, 25.83], [-2.72, 8.16, 25.85], [-0.02, 2.72, 25.76], [-2.67, 5.46, 25.68], [-2.74, 2.74, 25.75], [1.33, 4.04, 27.08], [-1.33, 6.78, 27.04], [1.33, 9.57, 26.99], [-1.45, 1.48, 27.21], [-2.82, 2.9, 28.43], [-1.0, 3.56, 48.96], [4.45, 6.29, 47.36], [1.72, 3.57, 47.35], [-1.0, 3.56, 45.06], [-3.72, 6.29, 45.52], [4.45, 6.29, 43.25], [1.73, 3.57, 43.25], [-1.0, 3.57, 41.23], [-3.72, 6.29, 41.23], [4.45, 6.29, 39.21], [1.73, 3.57, 39.21], [-1.0, 3.57, 37.2], [-3.72, 6.29, 37.2], [4.45, 6.29, 35.18], [1.73, 3.57, 35.18], [-1.07, 3.54, 32.96], [-3.73, 6.3, 33.31], [4.46, 6.19, 31.14], [1.68, 3.56, 31.34], [-3.85, 6.58, 29.37], [-1.0, 9.01, 48.96], [-1.0, 6.29, 47.36], [1.72, 9.02, 47.35], [-1.0, 9.01, 45.06], [1.73, 6.29, 45.52], [-1.0, 6.29, 43.25], [1.73, 9.02, 43.25], [-1.0, 9.02, 41.23], [1.73, 6.29, 41.23], [-1.0, 6.29, 39.21], [1.73, 9.02, 39.21], [-1.0, 9.02, 37.2], [1.73, 6.29, 37.2], [-1.0, 6.29, 35.18], [1.73, 9.02, 35.18], [-0.95, 9.04, 33.02], [1.73, 6.29, 33.32], [-1.08, 6.39, 31.19], [-3.42, 3.59, 30.61], [1.42, 5.97, 29.53]], "largest_force_eV_per_A": 0.073}, "notes_on_the_results": {"warnings": ["Cu₃TaS₄'s bare levels, and so the dipole, are those of its partly filled plane, and may be far from a real surface's. So may the line-up, where the crystals hardly bond.", "TlBr's bare levels, and so the dipole, are those of its partly filled plane, and may be far from a real surface's. So may the line-up, where the crystals hardly bond.", "Alone, the slab of Cu₃TaS₄ has rearranged, moving an atom of Cu by 3.9 Å. Its bare levels are that slab's, and the work is measured against it.", "The comparison with measurements had each search's own bare slabs and joined cell, so it doesn't test a work that is found this way.", "The comparison with measurements had no search of the whole zone, and took every spin–orbit shift from r²SCAN, so it doesn't test how the edges of TlBr are found here."]}, "run_times": ["structure search with the learned potential PET-MAD and D3 (104 atoms): 158 s on 16 vCPUs (AMD EPYC).", "r²SCAN+rVV10 potentials and edges of a bulk crystal in our DFT code, 2 runs (2 to 8 atoms): 5 to 9 s each on 16 vCPUs (AMD EPYC, Intel Xeon).", "HSE06 band edges of a bulk crystal in our DFT code, 2 runs (2 to 8 atoms): 5 to 15 s each on 16 vCPUs (AMD EPYC).", "r²SCAN+rVV10 relaxation of a slab in our DFT code, 3 runs (40 to 104 atoms): 32 to 179 s each on 16 vCPUs (AMD EPYC, Intel Xeon).", "r²SCAN+rVV10 single point of a slab in our DFT code, 3 runs (40 to 104 atoms): 38 to 279 s each on 16 vCPUs (AMD EPYC, Intel Xeon).", "r²SCAN+rVV10 single point of the table's slab in our DFT code (64 atoms): 142 s on 16 vCPUs (Intel Xeon).", "r²SCAN+rVV10 single point of a slab in our DFT code, 2 runs (104 atoms): 171 to 316 s each on 16 vCPUs (Intel Xeon).", "r²SCAN+rVV10 single point of a slab in our DFT code, 2 runs (40 to 64 atoms): 31 to 88 s each on 8 vCPUs (AMD EPYC).", "potentials and band edges of a bulk crystal in our DFT code, in r²SCAN+rVV10, 2 runs (2 to 8 atoms): 4 to 5 s each on 16 vCPUs (Intel Xeon).", "search of a film's placings with the learned potential PET-MAD and D3 (104 atoms): 76 s on 16 vCPUs (AMD EPYC).", "r²SCAN+rVV10 relaxation of a slab in our DFT code (104 atoms): 119 s on 16 vCPUs (Intel Xeon).", "HSE06 band edges of Cu₃TaS₄, at listed points and over the zone, in our DFT code (8 atoms): 20 s on 16 vCPUs (AMD EPYC).", "HSE06 band edges of TlBr, at listed points and over the zone, in our DFT code (2 atoms): 7 s on 16 vCPUs (AMD EPYC).", "HSE06 band edges of TlBr over the zone, without and with spin–orbit coupling, each started from r²SCAN, in our DFT code (2 atoms): 58 s on 16 vCPUs (Intel Xeon)."]}